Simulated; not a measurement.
{"series": "Pairs of Si on a site of Zr with a defect on a site of O in monoclinic ZrO2, at the charge +3", "what_changes": "the partner", "about": "These values are gathered from the members' own records, and the series may have further members that aren't given here. A pair of members is compared in the methods that have both. The methods disagree on it if two put it in opposite orders, each by more than any stated margin, and it's otherwise too close to tell if one is within that margin. Signs are counted likewise. A percentage is null where the mean size is within the margin. Agreement between methods doesn't show that they're right.", "quantities": [{"quantity": "the relaxation volume with the Fermi level tied to the conduction band's edge, in Å³", "methods_and_checks": ["Plane-wave PAW DFT, from supercells' stresses, with each method on its own lattice. Against measurements, and as a share of their mean size, HSE06 missed the volumes of 12 dopants in Si, Ge, GaAs and diamond by 20% on average, the pressure shifts of 16 levels in Si, Ge, GaAs and InP by 19%, and the traceless dipoles of 6 defects in Si and diamond by 26%, with every clear sign right. Most of those levels' shifts are largely the band's own. No other host was checked, and so no oxide or nitride."], "members": [{"member": "C on a site of O", "HSE06": -0.5, "DD-r²SCAN": -0.1, "r²SCAN": -0.1}, {"member": "N on a site of O", "HSE06": -3.3, "DD-r²SCAN": -3.3, "r²SCAN": -3.3}], "agreement": {"margin": 0.7, "all methods": {"on_each_member's_sign": {"agree": 1, "disagree": 0, "too_close_to_tell": 1}, "on_each_pair's_order": {"agree": 1, "disagree": 0}}, "DD-r²SCAN against HSE06": {"on_each_member's_sign": {"agree": 1, "disagree": 0, "too_close_to_tell": 1}, "on_each_pair's_order": {"agree": 1, "disagree": 0}, "mean_difference": 0.2, "mean_absolute_difference_as_percent_of_the_mean_size": 10.5, "mean_absolute_difference_in_changes_between_members_as_percent_of_their_mean_size": 14.3}, "r²SCAN against HSE06": {"on_each_member's_sign": {"agree": 1, "disagree": 0, "too_close_to_tell": 1}, "on_each_pair's_order": {"agree": 1, "disagree": 0}, "mean_difference": 0.2, "mean_absolute_difference_as_percent_of_the_mean_size": 10.5, "mean_absolute_difference_in_changes_between_members_as_percent_of_their_mean_size": 14.3}}}]}